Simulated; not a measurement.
{"material": "Pnma Sb₂Se₃(100) on Cmcm SnSe(010)", "family": "junctions of semiconductors and insulators", "design": {"substrate": "SnSe Cmcm", "film": "Sb2Se3", "fit": 1}, "method": "One abrupt interface between two stoichiometric slabs in vacuum, at 0 K, with the film strained to the substrate. Indices are on the axes of each space group's standard setting. Each crystal was relaxed beforehand in r²SCAN+rVV10 in VASP. The learned potential PET-MAD ranked its faces and endings, and with D3 chose the arrangement, and but for magnetic metals and some other magnets set the film's thinning and inner displacements and each slab's far face, which DFT holds as they are. r²SCAN+rVV10 in our DFT code (PAW, 480 eV, dipole correction) relaxed up to 6 Å on each side of the interface, and the same atoms of each slab alone, for up to three pairs of endings. The values are those of the pair with the highest work of separation less the cost of its two cuts, which is the potential's less what the bare slabs gain in DFT. Band edges are those of the unstrained bulk crystals in HSE06, plus any spin–orbit shift from r²SCAN in VASP, lined up by the atoms' potentials in each slab's middle, and followed to the interface along any field there.", "check_against_measurements": {"summary": "The valence offsets were compared with published measurements on 103 pairs, whatever face was measured, and the conduction offsets on 40, many of them derived from measured gaps. They were 0.91 and 0.93 eV off (root mean square). Half of the valence offsets were within 0.38 eV, but 19 missed by over 1 eV, and the worst by 3.9 eV. Sorted afterwards, those with a face that is said to be made neutral by a partly filled plane, or with a warning of a field, did no better than predicting no change, and those with a gap of over 6 eV were about 1.2 eV off. The work and the dipole are unchecked. About a fifth of the library was added after this comparison: most of its magnets, ordered alloys and semimetals, every crystal of over 24 atoms, and those with Pr, Nd or a noble gas.", "properties": {"valence offset": {"bar": "missed, with a mean error in a change of 0.92 eV, against a bar of 0.35 and 1.76 for predicting no change", "least_change_taken_as_resolved": "0.95 eV"}, "conduction offset": {"bar": "missed, with a mean error in a change of 0.70 eV, against a bar of 0.35 and 1.42 for predicting no change", "least_change_taken_as_resolved": "0.95 eV"}}}, "known_limit": "Our DFT code often warns that a k-mesh, which is shifted off Γ, lacks the crystal's symmetry. For 107 bulk crystals with that warning, the HSE06 gaps were within 0.1 eV of VASP's. Its effect on the slabs is untested.", "warnings": ["Nothing tests how far the two crystals would react in time, or whether this interface could be grown. Other faces, endings or oxygen contents can give very different values."], "substrate": {"formula": "SnSe", "space_group": "Cmcm", "lattice_lengths_A": [4.255, 11.738, 4.228], "face": "(010)", "cells_in_the_ending": 1, "outer_planes_before_relaxing": "SnSe, SnSe at 2.8 Å", "on_the_relaxed_bare_face": "each element's outermost atom lies at a depth of 0.0 Å for Sn and 0.2 Å for Se", "hse06_gap_eV": 0.49, "r2scan_rvv10_gap_without_spin_orbit_coupling_eV": 0.32, "spin_orbit_coupling_included": true, "bare_ionisation_energy_eV": 4.43, "bare_electron_affinity_eV": 3.94}, "film": {"formula": "Sb2Se3", "space_group": "Pnma", "lattice_lengths_A": [11.993, 3.991, 11.636], "face": "(100)", "cells_in_the_ending": 1, "outer_planes_before_relaxing": "Se, SbSe at 0.9 Å, SbSe at 2.0 Å, SbSe at 3.0 Å", "on_the_relaxed_bare_face": "each element's outermost atom lies at a depth of 0.0 Å for Se and 0.8 Å for Sb", "note": "The lattice lengths are the unstrained crystal's, and the bare levels the strained film's.", "hse06_gap_eV": 1.34, "r2scan_rvv10_gap_without_spin_orbit_coupling_eV": 1.12, "spin_orbit_coupling_included": true, "bare_ionisation_energy_eV": 5.5, "bare_electron_affinity_eV": 4.16}, "fit": "3 cells of Sb₂Se₃(100) on 8 of SnSe(010), with [010] along [101], in 143.9 Å² and 248 atoms; the film is strained by +3.1% and +0.2% in the plane and −1.1% along its normal", "values": {"valence_offset_eV": -1.05, "conduction_offset_eV": -0.2, "work_of_separation_J_per_m2": 0.3, "shortest_distance_across_A": 3.18, "interface_dipole_eV": 0.01, "alignment": "staggered (type II), with the lower conduction edge in Sb₂Se₃ and the higher valence edge in SnSe"}, "standard_errors": {}, "definitions": {"valence_offset_eV": "The film's valence edge less the substrate's.", "conduction_offset_eV": "The film's conduction edge less the substrate's.", "work_of_separation_J_per_m2": "The energy to part the interface into two relaxed slabs, with the film still strained.", "shortest_distance_across_A": "The shortest distance between an atom of the substrate and one of the film.", "interface_dipole_eV": "How far joining raises the film's levels against the substrate's, from where a common vacuum level puts them."}, "search": ["the learned potential PET-MAD, with D3's dispersion, relaxed 32 placings, and has a work of separation of 0.30 J/m² for this one", "SnSe ends, before relaxing and in one cell of its face, in SnSe, SnSe at 2.8 Å", "Sb₂Se₃ ends, before relaxing and in one cell of its face, in Se, SbSe at 0.9 Å, SbSe at 2.0 Å, SbSe at 3.0 Å"], "other_endings": [], "bonding": "shortest distance across 3.18 Å (Se–Sn, the film's atom first); contacts within 1.17 times their covalent radii and 0.7 Å of both atoms' shortest: none", "structure": {"cell_A": [[8.457, 8.51, 0.0], [-8.457, 8.51, 0.0], [0.0, 0.0, 60.48]], "symbols": "Sn Se Se Sn Sn Se Se Sn Sn Se Se Sn Sn Se Se Sn Sn Se Se Sn Sn Se Se Sn Sn Se Se Sn Sn Se Se Sn Sn Se Se Sn Sn Se Se Sn Sn Se Se Sn Sn Se Se Sn Sn Se Se Sn Sn Se Se Sn Sn Se Se Sn Sn Se Se Sn Sn Se Se Sn Sn Se Se Sn Sn Se Se Sn Sn Se Se Sn Sn Se Se Sn Sn Se Se Sn Sn Se Se Sn Sn Se Se Sn Sn Se Se Sn Sn Se Se Sn Sn Se Se Sn Sn Se Se Sn Sn Se Se Sn Sn Se Se Sn Sn Se Se Sn Sn Se Se Sn Se Sb Se Se Sb Sb Se Se Sb Se Se Sb Se Se Sb Sb Se Se Sb Se Se Sb Se Se Sb Sb Se Se Sb Se Se Sb Se Se Sb Sb Se Se Sb Se Se Sb Se Se Sb Sb Se Se Sb Se Se Sb Se Se Sb Sb Se Se Sb Se Se Sb Se Se Sb Sb Se Se Sb Se Se Sb Se Se Sb Sb Se Se Sb Se Se Sb Se Se Sb Sb Se Se Sb Se Se Sb Se Se Sb Sb Se Se Sb Se Se Sb Se Se Sb Sb Se Se Sb Se Se Sb Se Se Sb Sb Se Se Sb Se", "substrate_atoms": 128, "positions_from_the_learned_potential_A": [[-3.31, 4.09, 7.18], [-1.04, 6.31, 7.42], [-3.16, 4.18, 9.88], [-1.21, 6.19, 10.13], [-3.17, 6.38, 13.11], [-1.06, 4.26, 13.36], [-3.17, 6.38, 15.82], [-1.06, 4.26, 16.07], [-3.17, 4.26, 18.98], [-1.06, 6.38, 19.23], [-3.17, 4.26, 21.69], [-1.06, 6.38, 21.94], [-3.08, 6.69, 24.92], [-0.98, 8.54, 25.2], [-3.09, 6.41, 27.64], [-1.03, 4.5, 27.95], [-3.31, 8.34, 7.18], [-1.04, 10.57, 7.42], [-3.16, 8.43, 9.88], [-1.21, 10.45, 10.13], [-3.17, 10.64, 13.11], [-1.06, 8.51, 13.36], [-3.17, 10.64, 15.82], [-1.06, 8.51, 16.07], [-3.17, 8.51, 18.98], [-1.06, 10.64, 19.23], [-3.17, 8.51, 21.69], [-1.06, 10.64, 21.94], [-3.01, 10.99, 24.84], [-0.93, 12.84, 25.14], [-3.05, 10.71, 27.51], [-1.0, 8.84, 27.92], [-7.54, 8.34, 7.18], [-5.26, 10.57, 7.42], [-7.38, 8.43, 9.88], [-5.44, 10.45, 10.13], [1.06, 2.13, 13.11], [-5.29, 8.51, 13.36], [1.06, 2.13, 15.82], [-5.29, 8.51, 16.07], [-7.4, 8.51, 18.98], [-5.29, 10.64, 19.23], [-7.4, 8.51, 21.69], [-5.29, 10.64, 21.94], [1.23, 2.55, 24.86], [3.36, 4.38, 25.1], [1.27, 2.21, 27.55], [-5.13, 8.77, 27.76], [0.92, 4.09, 7.18], [3.19, 6.31, 7.42], [1.07, 4.18, 9.88], [3.02, 6.19, 10.13], [1.06, 6.38, 13.11], [3.17, 4.26, 13.36], [1.06, 6.38, 15.82], [3.17, 4.26, 16.07], [1.06, 4.26, 18.98], [3.17, 6.38, 19.23], [1.06, 4.26, 21.69], [3.17, 6.38, 21.94], [1.08, 6.66, 24.97], [3.5, 8.76, 25.27], [1.39, 6.64, 27.67], [3.35, 4.62, 27.8], [0.92, 8.34, 7.18], [3.19, 10.57, 7.42], [1.07, 8.43, 9.88], [3.02, 10.45, 10.13], [1.06, 10.64, 13.11], [3.17, 8.51, 13.36], [1.06, 10.64, 15.82], [3.17, 8.51, 16.07], [1.06, 8.51, 18.98], [3.17, 10.64, 19.23], [1.06, 8.51, 21.69], [3.17, 10.64, 21.94], [1.14, 10.97, 24.92], [3.26, 12.8, 25.2], [1.13, 10.68, 27.62], [3.19, 8.76, 27.98], [0.92, 12.6, 7.18], [-5.26, 6.31, 7.42], [1.07, 12.69, 9.88], [-5.44, 6.19, 10.13], [1.06, 14.89, 13.11], [3.17, 12.77, 13.36], [1.06, 14.89, 15.82], [3.17, 12.77, 16.07], [1.06, 12.77, 18.98], [-5.29, 6.38, 19.23], [1.06, 12.77, 21.69], [-5.29, 6.38, 21.94], [1.21, 15.22, 24.84], [-5.15, 8.57, 25.0], [1.21, 14.98, 27.52], [3.23, 13.09, 27.94], [-3.31, 12.6, 7.18], [-1.04, 14.82, 7.42], [-3.16, 12.69, 9.88], [-1.21, 14.71, 10.13], [5.29, 6.38, 13.11], [-1.06, 12.77, 13.36], [5.29, 6.38, 15.82], [-1.06, 12.77, 16.07], [-3.17, 12.77, 18.98], [-1.06, 14.89, 19.23], [-3.17, 12.77, 21.69], [-1.06, 14.89, 21.94], [5.47, 6.79, 24.93], [7.6, 8.62, 25.12], [5.47, 6.48, 27.64], [-0.92, 13.07, 27.91], [5.15, 8.34, 7.18], [-1.04, 2.06, 7.42], [5.3, 8.43, 9.88], [-1.21, 1.94, 10.13], [5.29, 10.64, 13.11], [7.4, 8.51, 13.36], [5.29, 10.64, 15.82], [7.4, 8.51, 16.07], [5.29, 8.51, 18.98], [-1.06, 2.13, 19.23], [5.29, 8.51, 21.69], [-1.06, 2.13, 21.94], [5.3, 10.9, 24.97], [-0.72, 4.51, 25.24], [5.64, 10.88, 27.67], [7.61, 8.9, 27.81], [2.26, 9.42, 53.3], [-0.39, 9.23, 52.47], [3.04, 5.8, 52.54], [-0.44, 12.11, 51.41], [3.56, 8.1, 51.32], [-3.47, 12.32, 50.37], [0.29, 8.56, 50.09], [5.36, 6.27, 49.32], [0.33, 11.32, 49.07], [-2.37, 11.22, 48.26], [3.26, 8.38, 47.32], [3.14, 5.68, 46.54], [-0.27, 9.1, 46.34], [-2.52, 14.22, 45.49], [2.12, 9.54, 45.22], [-2.23, 11.1, 44.42], [2.41, 6.41, 44.17], [0.17, 11.54, 43.31], [5.19, 6.44, 43.12], [-3.38, 12.27, 42.32], [2.26, 9.43, 41.39], [-0.45, 9.28, 40.61], [2.98, 5.87, 40.42], [-0.42, 12.1, 39.55], [3.42, 8.26, 39.29], [-3.52, 12.38, 38.49], [0.3, 8.55, 38.24], [5.36, 6.27, 37.38], [0.33, 11.36, 37.19], [-2.37, 11.22, 36.39], [3.25, 8.43, 35.48], [3.16, 5.68, 34.69], [-0.27, 9.13, 34.41], [-2.56, 14.31, 33.7], [2.17, 9.52, 33.36], [-2.05, 10.97, 32.52], [2.38, 6.46, 32.32], [0.22, 11.51, 31.25], [5.22, 6.47, 31.3], [-3.35, 12.34, 30.58], [-0.56, 6.58, 53.3], [-3.2, 6.39, 52.47], [0.22, 2.97, 52.54], [-3.26, 9.27, 51.41], [0.75, 5.27, 51.32], [-6.29, 9.49, 50.37], [-2.53, 5.73, 50.09], [2.54, 3.43, 49.32], [-2.49, 8.48, 49.07], [-5.19, 8.38, 48.26], [0.45, 5.54, 47.32], [0.32, 2.84, 46.54], [-3.09, 6.26, 46.34], [-5.34, 11.38, 45.49], [-0.7, 6.7, 45.22], [-5.05, 8.27, 44.42], [-0.41, 3.58, 44.17], [-2.65, 8.7, 43.31], [2.38, 3.6, 43.12], [-6.19, 9.43, 42.32], [-0.56, 6.59, 41.39], [-3.27, 6.45, 40.61], [0.16, 3.04, 40.42], [-3.24, 9.26, 39.55], [0.6, 5.42, 39.29], [-6.34, 9.54, 38.49], [-2.52, 5.71, 38.24], [2.54, 3.43, 37.38], [-2.49, 8.52, 37.19], [-5.19, 8.38, 36.39], [0.42, 5.58, 35.48], [0.35, 2.85, 34.69], [-3.1, 6.31, 34.41], [-5.36, 11.47, 33.67], [-0.65, 6.69, 33.35], [-4.89, 8.14, 32.54], [-0.41, 3.61, 32.3], [-2.63, 8.71, 31.24], [2.39, 3.68, 31.3], [-6.22, 9.48, 30.6], [-3.38, 3.75, 53.3], [2.43, 12.06, 52.47], [5.86, 8.64, 52.54], [-6.08, 6.44, 51.41], [-2.07, 2.43, 51.32], [-0.65, 15.16, 50.37], [3.11, 11.4, 50.09], [-0.28, 0.6, 49.32], [-5.31, 5.65, 49.07], [0.45, 14.05, 48.26], [-2.37, 2.7, 47.32], [5.96, 8.51, 46.54], [2.55, 11.93, 46.34], [-8.16, 8.55, 45.49], [-3.52, 3.87, 45.22], [0.59, 13.94, 44.42], [5.23, 9.25, 44.17], [-5.47, 5.86, 43.31], [-0.44, 0.77, 43.12], [-0.56, 15.11, 42.32], [-3.38, 3.76, 41.39], [2.37, 12.12, 40.61], [5.8, 8.71, 40.42], [-6.05, 6.43, 39.55], [-2.22, 2.59, 39.29], [-0.7, 15.21, 38.49], [3.12, 11.39, 38.24], [-0.28, 0.6, 37.38], [-5.31, 5.68, 37.19], [0.45, 14.05, 36.39], [-2.37, 2.77, 35.48], [5.98, 8.51, 34.7], [2.55, 11.97, 34.41], [-8.19, 8.62, 33.69], [-3.47, 3.85, 33.36], [0.75, 13.8, 32.51], [5.22, 9.32, 32.33], [-5.44, 5.87, 31.26], [-0.47, 0.83, 31.32], [-0.59, 15.12, 30.58]], "relaxed_positions_A": [[-3.31, 4.09, 7.18], [-1.04, 6.31, 7.42], [-3.16, 4.18, 9.88], [-1.21, 6.19, 10.13], [-3.17, 6.38, 13.11], [-1.06, 4.26, 13.36], [-3.17, 6.38, 15.82], [-1.06, 4.26, 16.07], [-3.17, 4.26, 18.98], [-1.06, 6.38, 19.23], [-3.17, 4.26, 21.69], [-1.06, 6.38, 21.94], [-3.05, 6.7, 24.93], [-0.94, 8.59, 25.2], [-3.04, 6.45, 27.67], [-0.94, 4.56, 27.92], [-3.31, 8.34, 7.18], [-1.04, 10.57, 7.42], [-3.16, 8.43, 9.88], [-1.21, 10.45, 10.13], [-3.17, 10.64, 13.11], [-1.06, 8.51, 13.36], [-3.17, 10.64, 15.82], [-1.06, 8.51, 16.07], [-3.17, 8.51, 18.98], [-1.06, 10.64, 19.23], [-3.17, 8.51, 21.69], [-1.06, 10.64, 21.94], [-3.03, 10.96, 24.81], [-0.94, 12.85, 25.1], [-3.05, 10.72, 27.5], [-0.98, 8.86, 27.91], [-7.54, 8.34, 7.18], [-5.26, 10.57, 7.42], [-7.38, 8.43, 9.88], [-5.44, 10.45, 10.13], [1.06, 2.13, 13.11], [-5.29, 8.51, 13.36], [1.06, 2.13, 15.82], [-5.29, 8.51, 16.07], [-7.4, 8.51, 18.98], [-5.29, 10.64, 19.23], [-7.4, 8.51, 21.69], [-5.29, 10.64, 21.94], [1.17, 2.46, 24.85], [3.3, 4.34, 25.09], [1.2, 2.2, 27.55], [-5.15, 8.76, 27.7], [0.92, 4.09, 7.18], [3.19, 6.31, 7.42], [1.07, 4.18, 9.88], [3.02, 6.19, 10.13], [1.06, 6.38, 13.11], [3.17, 4.26, 13.36], [1.06, 6.38, 15.82], [3.17, 4.26, 16.07], [1.06, 4.26, 18.98], [3.17, 6.38, 19.23], [1.06, 4.26, 21.69], [3.17, 6.38, 21.94], [1.16, 6.73, 24.95], [3.29, 8.6, 25.24], [1.18, 6.47, 27.66], [3.28, 4.56, 27.77], [0.92, 8.34, 7.18], [3.19, 10.57, 7.42], [1.07, 8.43, 9.88], [3.02, 10.45, 10.13], [1.06, 10.64, 13.11], [3.17, 8.51, 13.36], [1.06, 10.64, 15.82], [3.17, 8.51, 16.07], [1.06, 8.51, 18.98], [3.17, 10.64, 19.23], [1.06, 8.51, 21.69], [3.17, 10.64, 21.94], [1.16, 10.98, 24.91], [3.29, 12.85, 25.19], [1.17, 10.72, 27.63], [3.27, 8.83, 27.94], [0.92, 12.6, 7.18], [-5.26, 6.31, 7.42], [1.07, 12.69, 9.88], [-5.44, 6.19, 10.13], [1.06, 14.89, 13.11], [3.17, 12.77, 13.36], [1.06, 14.89, 15.82], [3.17, 12.77, 16.07], [1.06, 12.77, 18.98], [-5.29, 6.38, 19.23], [1.06, 12.77, 21.69], [-5.29, 6.38, 21.94], [1.19, 15.2, 24.82], [-5.17, 8.59, 24.96], [1.19, 14.99, 27.52], [3.25, 13.11, 27.91], [-3.31, 12.6, 7.18], [-1.04, 14.82, 7.42], [-3.16, 12.69, 9.88], [-1.21, 14.71, 10.13], [5.29, 6.38, 13.11], [-1.06, 12.77, 13.36], [5.29, 6.38, 15.82], [-1.06, 12.77, 16.07], [-3.17, 12.77, 18.98], [-1.06, 14.89, 19.23], [-3.17, 12.77, 21.69], [-1.06, 14.89, 21.94], [5.39, 6.72, 24.9], [7.52, 8.59, 25.1], [5.4, 6.46, 27.63], [-0.94, 13.05, 27.85], [5.15, 8.34, 7.18], [-1.04, 2.06, 7.42], [5.3, 8.43, 9.88], [-1.21, 1.94, 10.13], [5.29, 10.64, 13.11], [7.4, 8.51, 13.36], [5.29, 10.64, 15.82], [7.4, 8.51, 16.07], [5.29, 8.51, 18.98], [-1.06, 2.13, 19.23], [5.29, 8.51, 21.69], [-1.06, 2.13, 21.94], [5.38, 10.98, 24.95], [-0.93, 4.34, 25.22], [5.42, 10.72, 27.67], [7.53, 8.83, 27.78], [2.26, 9.47, 53.26], [-0.39, 9.27, 52.43], [3.04, 5.85, 52.49], [-0.44, 12.16, 51.36], [3.56, 8.15, 51.27], [-3.47, 12.37, 50.33], [0.29, 8.61, 50.04], [5.35, 6.32, 49.27], [0.33, 11.37, 49.03], [-2.38, 11.26, 48.21], [3.26, 8.42, 47.28], [3.14, 5.72, 46.49], [-0.28, 9.15, 46.29], [-2.53, 14.27, 45.44], [2.12, 9.59, 45.18], [-2.23, 11.15, 44.37], [2.41, 6.46, 44.12], [0.17, 11.58, 43.27], [5.19, 6.49, 43.07], [-3.38, 12.32, 42.28], [2.26, 9.48, 41.34], [-0.45, 9.33, 40.56], [2.98, 5.92, 40.38], [-0.42, 12.15, 39.51], [3.41, 8.31, 39.25], [-3.52, 12.43, 38.45], [0.29, 8.6, 38.19], [5.36, 6.32, 37.33], [0.33, 11.41, 37.14], [-2.38, 11.26, 36.35], [3.21, 8.47, 35.46], [3.13, 5.72, 34.68], [-0.29, 9.14, 34.39], [-2.58, 14.33, 33.69], [2.16, 9.54, 33.32], [-2.06, 10.97, 32.53], [2.37, 6.47, 32.31], [0.21, 11.52, 31.25], [5.24, 6.45, 31.27], [-3.36, 12.32, 30.57], [-0.56, 6.63, 53.26], [-3.21, 6.44, 52.43], [0.22, 3.01, 52.49], [-3.26, 9.32, 51.36], [0.74, 5.31, 51.27], [-6.29, 9.53, 50.33], [-2.53, 5.77, 50.04], [2.53, 3.48, 49.27], [-2.49, 8.53, 49.03], [-5.2, 8.43, 48.21], [0.44, 5.59, 47.28], [0.32, 2.89, 46.49], [-3.1, 6.31, 46.29], [-5.34, 11.43, 45.44], [-0.7, 6.75, 45.18], [-5.05, 8.31, 44.37], [-0.41, 3.62, 44.12], [-2.65, 8.75, 43.27], [2.37, 3.65, 43.07], [-6.2, 9.48, 42.28], [-0.56, 6.64, 41.34], [-3.27, 6.5, 40.56], [0.16, 3.09, 40.38], [-3.24, 9.31, 39.51], [0.59, 5.47, 39.25], [-6.34, 9.59, 38.45], [-2.53, 5.76, 38.19], [2.54, 3.48, 37.33], [-2.49, 8.57, 37.14], [-5.2, 8.43, 36.35], [0.39, 5.62, 35.46], [0.32, 2.88, 34.69], [-3.11, 6.32, 34.39], [-5.38, 11.49, 33.68], [-0.66, 6.7, 33.32], [-4.89, 8.14, 32.56], [-0.43, 3.63, 32.3], [-2.66, 8.73, 31.23], [2.4, 3.65, 31.28], [-6.22, 9.47, 30.61], [-3.38, 3.79, 53.26], [2.43, 12.11, 52.43], [5.85, 8.69, 52.49], [-6.08, 6.49, 51.36], [-2.08, 2.48, 51.27], [-0.66, 15.21, 50.33], [3.11, 11.45, 50.04], [-0.29, 0.64, 49.27], [-5.31, 5.69, 49.03], [0.44, 14.1, 48.21], [-2.38, 2.75, 47.28], [5.96, 8.56, 46.49], [2.54, 11.98, 46.29], [-8.16, 8.59, 45.44], [-3.52, 3.91, 45.18], [0.59, 13.99, 44.37], [5.23, 9.3, 44.12], [-5.47, 5.91, 43.27], [-0.45, 0.82, 43.07], [-0.56, 15.15, 42.28], [-3.38, 3.8, 41.34], [2.37, 12.17, 40.56], [5.8, 8.76, 40.38], [-6.06, 6.48, 39.51], [-2.22, 2.63, 39.25], [-0.7, 15.26, 38.45], [3.11, 11.44, 38.19], [-0.28, 0.65, 37.33], [-5.31, 5.73, 37.14], [0.44, 14.1, 36.35], [-2.41, 2.81, 35.46], [5.95, 8.55, 34.69], [2.54, 11.98, 34.39], [-8.22, 8.63, 33.7], [-3.48, 3.86, 33.32], [0.75, 13.8, 32.52], [5.19, 9.33, 32.33], [-5.45, 5.89, 31.24], [-0.45, 0.8, 31.3], [-0.58, 15.12, 30.57]], "largest_force_eV_per_A": 0.02}, "run_times": ["structure search with the learned potential PET-MAD and D3 (248 atoms): 440 s on 16 vCPUs (AMD EPYC).", "r²SCAN+rVV10 potentials and edges of a bulk crystal in our DFT code, 2 runs (4 to 20 atoms): 6 to 27 s each on 16 vCPUs (AMD EPYC).", "HSE06 band edges of a bulk crystal in our DFT code, 2 runs (4 to 20 atoms): 9 to 43 s each on 16 vCPUs (AMD EPYC).", "r²SCAN+rVV10 relaxation of a slab in our DFT code, 3 runs (120 to 248 atoms): 240 to 1,204 s each on 16 vCPUs (AMD EPYC, Intel Xeon).", "r²SCAN+rVV10 single point of a slab in our DFT code, 3 runs (120 to 248 atoms): 105 to 455 s each on 16 vCPUs (Intel Xeon)."]}